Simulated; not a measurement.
{"formula": "LaCoAsN", "space_group": "P4/nmm", "property": "orbital make-up of the electronic states", "method": {"name": "r²SCAN, with Löwdin's projections of the states", "program": "our DFT code", "known_error": "In our tests on 61 crystals, our DFT code and VASP agreed within 0.05 eV on a centre and 1 point on a share nine times in ten, but another choice of orbitals often changes a share by 10 to 60% of itself, and typically moves a centre by 0.1 eV, or by 0.3 for an early metal's d and 0.7 for a metal's p."}, "notes": ["Our DFT code projects the states on free atoms' orbitals, made orthogonal by Löwdin's method, and our own script averages over energy, so counts and shares are approximate.", "A shell's centre is the mean energy of the middle 80% of its filled states, over all its element's atoms, and its marks are the means around their 10% and 90% points. Its count includes its share of the bonds, so a formally empty shell has one too.", "What a shell has below the lowest energy that is counted, as in the 2s bands of N, O and F, is left out, so its count can be short.", "Energies are from the Fermi level, and states are counted down to −12 eV, or −17 for As 4s. A shell may have gaps between its marks, so its centre is a mean and needn't be a level. Weight in a distant band can pull a mark far out, and the centre too.", "Densities of states are of both spins, and are converged to about 5%, except beside narrow peaks and in dips. Those at the Fermi level are averaged over about 0.1 eV, so beside a steep edge they take in its tail.", "The rest of the states lies in shells that aren't named, such as most elements' outer s, or in no orbital, as between the atoms. Most metals' empty p shells aren't projected on, so their neighbours' counts and shares take in part of that weight.", "The d shell of La is wide enough to take in part of the neighbours' states, so its weight in the filled states and at the Fermi level can be too high.", "The f shell of La is empty in the free atom, so its count is mixed in from other states, and its weight in the filled states and at the Fermi level depends much on the projection.", "The remaining notes are on the crystal's structure and ground state.", "r²SCAN can give a metal moments that are too large, or that the real one lacks, and can choose the wrong order."], "caution": "The crystal's structure or ground state is in some doubt; see the notes after the results.", "structure": {"origin_choice": 2, "cell": {"a": 3.882, "c": 8.372}, "sites": [["La", "2c", 0.25, 0.25, 0.3384], ["Co", "2a", 0.75, 0.25, 0], ["As", "2c", 0.25, 0.25, 0.8564], ["N", "2c", 0.25, 0.25, 0.6277]], "relaxed_in": "r²SCAN", "starting_structure": "a guess, made by putting other elements into another crystal's structure, and relaxing or resizing it with learned potentials"}, "values": {"filled_shells": {"La 5d": {"electrons_per_atom": 1.7, "centre_eV": -3.38, "lower_mark_eV": -6.7, "upper_mark_eV": -0.6}, "La 4f": {"electrons_per_atom": 0.2, "centre_eV": -2.44, "lower_mark_eV": -5.6, "upper_mark_eV": -0.4}, "Co 3d": {"electrons_per_atom": 8.0, "centre_eV": -1.88, "lower_mark_eV": -4.2, "upper_mark_eV": -0.5}, "As 4s": {"electrons_per_atom": 1.4, "centre_eV": -11.89, "lower_mark_eV": -15.1, "upper_mark_eV": -8.2}, "As 4p": {"electrons_per_atom": 3.2, "centre_eV": -4.85, "lower_mark_eV": -6.7, "upper_mark_eV": -2.2}, "N 2p": {"electrons_per_atom": 3.9, "centre_eV": -3.61, "lower_mark_eV": -5.6, "upper_mark_eV": -2.0}}, "states_at_the_fermi_level_per_eV_per_atom": 0.38, "mean_states_per_eV_per_atom_in_ranges_from_the_fermi_level": {"−1.5 to 0 eV": 0.68, "−0.3 to 0 eV": 0.45, "0 to 0.3 eV": 0.35, "0 to 1.5 eV": 0.33}, "shares_at_the_fermi_level_percent": {"Co 3d": 48, "La 5d": 22, "As 4p": 12, "N 2p": 6, "La 4f": 5, "As 4s": 2, "the rest": 5}, "states_at_the_fermi_level_per_eV_per_atom_of_its_element": {"La 5d": 0.34, "La 4f": 0.078, "Co 3d": 0.74, "As 4s": 0.025, "As 4p": 0.18, "N 2p": 0.097}}, "ground_state": {"method": "r²SCAN", "program": "our DFT code", "energy_above_hull_meV_per_atom": 0, "magnetic_order": "ferromagnetic", "kind_of_order_is_decided_in_this_method": false}, "notes_on_the_results": {"notes": ["Within 1.5 eV of the Fermi level the density of states, per eV and atom and averaged over about 0.1 eV, is highest (1.06) at the lower end of that range. Within 1.5 eV of the Fermi level it is lowest (0.16) at +0.70 eV.", "The remaining notes are on the crystal's structure and ground state.", "The magnetic order is undecided, since the lowest states are too close to rank with confidence."]}, "run_times": {"this_property": ["Our DFT code, r²SCAN single point with density of states (8 atoms, 405 k-points, 2,312-point k-mesh for the density of states, spin-polarised): 29 s on 16 vCPUs (AMD EPYC)."]}}